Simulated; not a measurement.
{"title": "Ordered monolayers of R–C≡CH (R = dodecyl) on bare Pt(111)", "method": "Plane-wave PAW DFT in VASP 6.6.1, at 0 K with no vibrations. rev-vdW-DF2 relaxed the structures, and r²SCAN+rVV10, optB88-vdW and BEEF-vdW are single points on those. The three vdW-DFs use VASP's recommended PAW datasets at 500 eV, and r²SCAN+rVV10 harder ones at 600 eV. The single points have real-space projectors, a dipole correction and on a metal a finer mesh of k-points than the relaxations. Smearing is Gaussian, of 0.15 eV on a metal and otherwise 0.03, and energies are extrapolated to none. At each density, rigid molecules with extended chains were packed from random starts, the learned potential PET-MAD-S with D3 relaxed and varied the best of those, and DFT relaxed the lowest few. The free molecule is the lowest of up to four conformers, with its chain extended. Where a layer seemed to lie too high it had a further start, which was built from a like layer with another tail or on a like face, or came from a longer search on the potential.", "known_errors": "This kind of calculation missed our marks against measured monolayers, each of which was compared at its measured density, or else at the one with the lowest energy per molecule. For 33 layers the change of work function was off by 0.5 to 0.6 eV (69 to 87%, by the functional), mostly too negative, which is about as poor as guessing one value. Only 8 of those were measured from a clean face, and there rev-vdW-DF2 was off by 0.4 eV (56%). The tilts of 22 were off by 23° (109%), mostly too large. The thicknesses of 13 were off by 18%, and the densities of 18 by 19%, both mostly too small. The energies are unchecked. A second, harder search of 55 random layers found a packing over 0.1 eV lower for 3 of them, by up to 0.3 eV (16%). It moved their changes of work function, which depend strongly on the packing, by about 0.14 eV (12%) on average, and by up to 1.6 eV. Finer k-points moved 16 layers' energies by at most 0.02 eV (0.3% on average). The layer is a perfect crystal with at most three molecules in its cell, on a flat face. So small a cell can space the heads unevenly, which overstates a layer's crowding. A real layer has disordered chains, domains and pinholes, and may rebuild the face, as thiolates do on Cu, Ag and Au by binding adatoms. The search started from the stated form of the head, with acidic protons free to move, so another form may be lower. No barrier to forming the layer, or to its falling apart, was calculated. The energies leave out the entropy that a gas loses on binding, and any solvent, so they don't by themselves say which density forms. ", "face": {"name": "bare Pt(111)", "made": "The slab was cut from the bulk crystal, with 4 atomic layers. The lowest 2 are held at the bulk's places. It keeps the lattice constants of r²SCAN+rVV10, and was relaxed again in each layer's own cell."}, "molecule": {"formula": "C₁₄H₂₆", "smiles": "C#CCCCCCCCCCCCC", "R": "dodecyl"}, "equation": "R–C≡CH → RCC* + ½ H₂", "notation": "* marks what is on the face, and a negative energy is downhill from the clean face and the gas. A tilt is from the face's normal, and the thickness runs from the clean face's highest atom to each molecule's highest, both other than H, and is averaged over the cell's molecules. The change of work function is that of the vacuum level over the face, against that under the slab.", "layers": [{"molecules_per_nm²": 5.0, "area_per_molecule_Å²": 20.0, "molecules_in_the_cell": 1, "k_points": "10×10", "energy_of_the_equation_per_molecule_eV": {"rev-vdW-DF2": -2.2, "r²SCAN+rVV10": -2.48, "optB88-vdW": -2.47, "BEEF-vdW": -1.3}, "energy_per_area_in_rev-vdW-DF2_eV_per_nm²": -11.0, "work_function_of_the_clean_slab_eV": {"rev-vdW-DF2": 5.98, "r²SCAN+rVV10": 5.84, "optB88-vdW": 5.99, "BEEF-vdW": 5.92}, "tilt_of_each_tail_degrees": [35], "thickness_Å": 14.8, "gauche_bonds_within_the_cell's_tails": 0, "each_molecule's_bonds_to_the_face_Å": ["C–Pt 2.00, C–Pt 2.02, C–Pt 2.11, C–Pt 2.14, C–Pt 2.15"], "packings_relaxed_with_the_potential": 53, "DFT's_other_packings_above_it_eV_per_molecule": [0.04, 0.18, 0.25]}, {"molecules_per_nm²": 4.28, "area_per_molecule_Å²": 23.4, "molecules_in_the_cell": 2, "k_points": "4×9", "energy_of_the_equation_per_molecule_eV": {"rev-vdW-DF2": -2.18, "r²SCAN+rVV10": -2.47, "optB88-vdW": -2.35, "BEEF-vdW": -1.4}, "energy_per_area_in_rev-vdW-DF2_eV_per_nm²": -9.3, "work_function_of_the_clean_slab_eV": {"rev-vdW-DF2": 5.99, "r²SCAN+rVV10": 5.84, "optB88-vdW": 6.0, "BEEF-vdW": 5.92}, "tilt_of_each_tail_degrees": [40, 41], "thickness_Å": 13.7, "gauche_bonds_within_the_cell's_tails": 0, "packings_relaxed_with_the_potential": 80, "DFT's_other_packings_above_it_eV_per_molecule": [0.05, 0.15]}, {"molecules_per_nm²": 3.75, "area_per_molecule_Å²": 26.7, "molecules_in_the_cell": 1, "k_points": "8×9", "energy_of_the_equation_per_molecule_eV": {"rev-vdW-DF2": -2.24, "r²SCAN+rVV10": -2.49, "optB88-vdW": -2.44, "BEEF-vdW": -1.54}, "energy_per_area_in_rev-vdW-DF2_eV_per_nm²": -8.4, "work_function_of_the_clean_slab_eV": {"rev-vdW-DF2": 5.99, "r²SCAN+rVV10": 5.84, "optB88-vdW": 6.0, "BEEF-vdW": 5.92}, "tilt_of_each_tail_degrees": [48], "thickness_Å": 12.3, "gauche_bonds_within_the_cell's_tails": 0, "each_molecule's_bonds_to_the_face_Å": ["C–Pt 2.02, C–Pt 2.03, C–Pt 2.06, C–Pt 2.19"], "packings_relaxed_with_the_potential": 59, "DFT's_other_packings_above_it_eV_per_molecule": [0.03, 0.1]}], "between_the_densities": {"molecules_per_nm²_with_the_lowest_energy_per_molecule": {"rev-vdW-DF2": 3.75, "r²SCAN+rVV10": 3.75, "optB88-vdW": 5.0, "BEEF-vdW": 3.75}, "one_density_is_within_0.05_eV_of_the_lowest_in_every_method": true, "energy_of_each_added_molecule_eV": {"from 3.75 to 4.28 per nm²": {"rev-vdW-DF2": -1.8, "r²SCAN+rVV10": -2.3, "optB88-vdW": -1.7, "BEEF-vdW": -0.4}, "from 4.28 to 5.00 per nm²": {"rev-vdW-DF2": -2.3, "r²SCAN+rVV10": -2.6, "optB88-vdW": -3.2, "BEEF-vdW": -0.7}}, "note": "An added molecule's energy is a small difference between two layers, which magnifies their errors several times."}, "structure_of_one_layer": {"molecules_per_nm²": 5.0, "cell_Å": [[-4.163, 2.404, 0.0], [0.0, -4.807, 0.0], [0.0, 0.0, 42.0]], "atoms_Å": ["Pt -1.39 -0.80 1.00 held", "Pt 0.00 -1.60 3.27 held", "Pt -2.74 0.03 5.57", "Pt -1.28 -0.66 8.60", "Pt -2.78 1.60 1.00 held", "Pt -1.39 0.80 3.27 held", "Pt -4.15 2.43 5.57", "Pt -2.72 -3.23 7.83", "Pt 0.00 -3.21 1.00 held", "Pt -2.78 -1.60 3.27 held", "Pt -1.35 -2.34 5.58", "Pt -4.20 -0.69 7.82", "C -2.89 -1.75 9.16", "C -4.20 -1.74 9.68", "C -4.73 -1.16 10.96", "C -4.35 -1.94 12.23", "C -3.02 -1.54 12.85", "C -2.80 -2.21 14.21", "C -1.51 -1.82 14.91", "C -1.36 -2.47 16.29", "C -0.08 -2.10 17.02", "C 0.04 -2.74 18.40", "C 1.32 -2.37 19.14", "C 1.42 -2.99 20.54", "C 2.70 -2.60 21.28", "C 2.78 -3.18 22.69", "H -5.83 -1.10 10.87", "H -4.36 -0.12 11.04", "H -5.15 -1.77 12.98", "H -4.36 -3.03 12.03", "H -3.00 -0.44 12.98", "H -2.19 -1.77 12.16", "H -2.83 -3.31 14.08", "H -3.65 -1.96 14.87", "H -1.47 -0.72 15.03", "H -0.64 -2.09 14.28", "H -2.23 -2.19 16.92", "H -1.42 -3.57 16.18", "H -0.02 -1.00 17.12", "H 0.80 -2.39 16.40", "H -0.02 -3.84 18.30", "H -0.84 -2.45 19.01", "H 2.20 -2.67 18.54", "H 1.38 -1.27 19.23", "H 1.37 -4.10 20.45", "H 0.54 -2.69 21.14", "H 2.75 -1.50 21.33", "H 3.57 -2.92 20.69", "H 2.74 -4.29 22.66", "H 1.94 -2.84 23.31", "H 3.72 -2.89 23.19"]}, "run_times": ["rev-vdW-DF2 relaxation of a molecule in VASP, with the learned potential PET-MAD-S choosing the steps (40 atoms): 304 s on 32 vCPUs (Intel Xeon).", "single points of a molecule in VASP, in rev-vdW-DF2, optB88-vdW, BEEF-vdW (40 atoms): 408 s on 32 vCPUs (AMD EPYC).", "single points of a molecule in VASP, in r²SCAN+rVV10 (40 atoms): 608 s on 32 vCPUs (AMD EPYC).", "rev-vdW-DF2 relaxation of a molecule in VASP, with the learned potential PET-MAD-S choosing the steps (2 atoms): 160 s on 8 vCPUs (AMD EPYC).", "single points of a molecule in VASP, in rev-vdW-DF2, optB88-vdW, BEEF-vdW (2 atoms): 206 s on 8 vCPUs (AMD EPYC).", "single points of a molecule in VASP, in r²SCAN+rVV10 (2 atoms): 183 s on 8 vCPUs (AMD EPYC).", "search over packings with the learned potential PET-MAD-S and D3, 2 runs (51 to 55 atoms): 165 to 239 s each on 16 vCPUs (Intel Xeon).", "rev-vdW-DF2 relaxation in VASP, with the learned potential PET-MAD-S choosing the steps, 10 runs (51 to 106 atoms): 651 to 5,457 s each on 32 vCPUs (AMD EPYC, Intel Xeon).", "rev-vdW-DF2 relaxation in VASP, with the learned potential PET-MAD-S choosing the steps, 7 runs (12 to 28 atoms): 554 to 3,799 s each on 16 vCPUs (AMD EPYC, Intel Xeon).", "single points in VASP, in rev-vdW-DF2, optB88-vdW, BEEF-vdW, 4 runs (51 to 106 atoms): 1,454 to 3,053 s each on 32 vCPUs (AMD EPYC, Intel Xeon).", "single points in VASP, in r²SCAN+rVV10, 6 runs (12 to 106 atoms): 1,917 to 8,467 s each on 32 vCPUs (AMD EPYC, Intel Xeon).", "single points in VASP, in rev-vdW-DF2, with spin, 3 runs (51 to 106 atoms): 568 to 1,655 s each on 32 vCPUs (AMD EPYC, Intel Xeon).", "single points in VASP, in rev-vdW-DF2, optB88-vdW, BEEF-vdW, 4 runs (12 to 28 atoms): 1,531 to 2,132 s each on 16 vCPUs (AMD EPYC).", "search over packings with the learned potential PET-MAD-S and D3 (106 atoms): 842 s on 32 vCPUs (AMD EPYC)."]}